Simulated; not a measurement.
{"property": "energy of slip along a plane", "host": "CoAl", "host_structure": "B2", "slip": "slip by 1/2[1 -1 1] on (1 1 0)", "series": ["The slip by 1/2[1 -1 1] on (1 1 0) in B2 crystals", "Slip in B2 CoAl"], "definition": "It's the generalised stacking-fault energy: the excess over the perfect crystal, for each unit of area, as the crystal above a plane slips on that below. Its highest value is the unstable fault energy, and isn't a dislocation's Peierls barrier. On the straight path the atoms and the cell relax only along the normal. On the free path they also relax sideways, at right angles to the vector. No atom relaxes along the vector, and the plane keeps its smallest cell, so a lower route may exist.", "method": "r²SCAN, with plane waves and PAW, in a leaning periodic cell of 22 atoms with no vacuum, and one slip plane in its 22 Å. The learned potential PET-MAD mapped 99 shifts, up to 0.9 Å to either side of the straight path. Its lowest route gave the free path's starts. The plane waves faded out smoothly about a cutoff of 510 eV, with Gaussian smearing of 0.2 eV, and energies are taken to zero width. It was relaxed on 12×8×2 k-points, and its energy is on 20×14×2. r²SCAN gives the perfect crystal a moment of up to 0.16 μB an atom, though it isn't a magnet, so every run was without spin. PBEsol, RPBE and LDA repeated the highest points and the end as single points on r²SCAN's structures, at 390, 390 and 390 eV. The structures were scaled by 1.000 for PBEsol, 1.018 for RPBE and 0.989 for LDA, which brings the pure host to that functional's own volume. There is no spin–orbit coupling, and no vibration or temperature. Neighbours are listed out to 2.98 Å, or to 1.22 times the nearest one's distance if that is more.", "known_errors": "The energy of slip hasn't been checked against measurements. Cells half as long again moved six curves' tops by 0.3% on average. A search on a wider grid, with about four times the points, found no lower unbroken path for any of 20 curves drawn at random.", "geometry_r2SCAN": {"vector_in_the_printed_cells_ang": [-1.412, -1.996, 0.0], "its_length_ang": 2.445, "gap_between_the_atomic_planes_ang": 1.996}, "straight_path": {"highest_energy_mJ_per_m2": {"r2SCAN": 1637, "PBEsol": 1424, "RPBE": 1276, "LDA": 1486}, "agreement": "The methods agree on the sign. They span 361, or 25% of their mean size.", "its_share_of_the_vector": 0.62, "steepest_slope_r2SCAN_GPa": 18.67, "curve_r2SCAN": {"share_of_the_vector": [0.1, 0.2, 0.3, 0.4, 0.5, 0.6, 0.62, 0.7, 0.8, 0.9, 1.0], "energy_mJ_per_m2": [177, 593, 1034, 1366, 1561, 1635, 1637, 1615, 1552, 1495, 1470], "restoring_stress_GPa": [13.33, 18.55, 16.3, 10.62, 5.2, 0.81, 0.06, -2.12, -2.82, -1.85, 0.0], "expansion_along_the_normal_ang": [0.02, 0.08, 0.14, 0.18, 0.21, 0.22, 0.22, 0.22, 0.21, 0.2, 0.2], "shortest_distance_across_the_plane_ang": ["Co–Al 2.39", "Al–Co 2.40", "Co–Al 2.43", "Co–Al 2.47", "Co–Co 2.47", "Co–Co 2.45", "Co–Co 2.45", "Co–Co 2.45", "Co–Co 2.47", "Co–Co 2.51", "Co–Co 2.57"]}, "at_the_highest_point_r2SCAN": {"on_the_coarser_mesh_mJ_per_m2": 1634, "nearest_inequivalent_atoms": [{"element": "Co", "height_ang": -3.1, "neighbours_ang": "2 Al at 2.424, 6 Al at 2.445, 2 Co at 2.806, 2 Co at 2.823, 2 Co at 2.865", "bader_charge_e": -2.2}, {"element": "Al", "height_ang": -3.04, "neighbours_ang": "6 Co at 2.446, 2 Co at 2.471, 2 Al at 2.781, 2 Al at 2.823, 2 Al at 2.845", "bader_charge_e": 2.1}, {"element": "Al", "height_ang": -1.11, "neighbours_ang": "6 Co at 2.445, 1 Al at 2.558, 1 Co at 2.596, 2 Al at 2.781, 2 Al at 2.823", "bader_charge_e": 1.91}, {"element": "Co", "height_ang": -1.05, "neighbours_ang": "6 Al at 2.446, 1 Co at 2.447, 1 Al at 2.596, 2 Co at 2.823, 2 Co at 2.865", "bader_charge_e": -1.88}, {"element": "Co", "height_ang": 1.11, "neighbours_ang": "6 Al at 2.446, 1 Co at 2.447, 1 Al at 2.596, 2 Co at 2.823, 2 Co at 2.865", "bader_charge_e": -1.88}, {"element": "Al", "height_ang": 1.17, "neighbours_ang": "6 Co at 2.445, 1 Al at 2.558, 1 Co at 2.596, 2 Al at 2.781, 2 Al at 2.823", "bader_charge_e": 1.91}], "cell_ang": [[2.823, 0.0, 0.0], [0.0, 3.993, 0.0], [-0.875, 0.759, 22.181]], "atoms_ang": ["Co 0.000 1.996 0.878", "Al 1.412 3.993 0.878", "Co 0.000 3.993 2.870", "Al 1.412 1.996 2.878", "Co 0.000 1.996 4.868", "Al 1.412 3.993 4.869", "Co 0.000 3.993 6.840", "Al 1.412 1.996 6.897", "Co 0.000 1.996 8.895", "Al 1.412 3.993 8.832", "Co 1.948 2.755 11.050", "Al 0.536 0.759 11.112", "Co 1.948 0.759 13.105", "Al 0.536 2.755 13.048", "Co 1.948 2.755 15.076", "Al 0.536 0.759 15.075", "Co 1.948 0.759 17.074", "Al 0.536 2.755 17.067", "Co 1.948 2.755 19.067", "Al 0.536 0.759 19.067", "Co 1.948 0.759 21.063", "Al 0.536 2.755 21.063"]}}, "free_path": {"highest_energy_mJ_per_m2": {"r2SCAN": 1493, "PBEsol": 1276, "RPBE": 1139, "LDA": 1321}, "agreement": "The methods agree on the sign. They span 354, or 27% of their mean size.", "its_share_of_the_vector": 0.5, "curve_r2SCAN": {"share_of_the_vector": [0.1, 0.2, 0.3, 0.4, 0.5, 0.6, 0.7, 0.8, 0.9, 1.0], "energy_mJ_per_m2": [172, 581, 1027, 1360, 1493, 1414, 1286, 1285, 1402, 1473], "restoring_stress_GPa": [12.94, 18.54, 16.69, 9.85, 0.92, -5.47, -3.55, 2.72, 4.84, 0.02], "expansion_along_the_normal_ang": [0.02, 0.08, 0.14, 0.18, 0.2, 0.2, 0.17, 0.17, 0.19, 0.2], "move_to_the_side_ang": [0.05, 0.08, 0.06, -0.02, -0.14, -0.27, -0.35, -0.33, -0.21, 0.0], "shortest_distance_across_the_plane_ang": ["Co–Al 2.41", "Co–Al 2.43", "Co–Al 2.45", "Al–Co 2.45", "Co–Al 2.44", "Co–Al 2.43", "Co–Al 2.46", "Al–Co 2.56", "Co–Co 2.55", "Co–Co 2.57"]}, "at_the_highest_point_r2SCAN": {"on_the_coarser_mesh_mJ_per_m2": 1489, "nearest_inequivalent_atoms": [{"element": "Co", "height_ang": -5.09, "neighbours_ang": "2 Al at 2.439, 4 Al at 2.445, 1 Al at 2.465, 1 Al at 2.474, 1 Co at 2.806, 1 Co at 2.811, 4 Co at 2.823", "bader_charge_e": -2.06}, {"element": "Al", "height_ang": -5.08, "neighbours_ang": "1 Co at 2.421, 1 Co at 2.426, 5 Co at 2.446, 1 Co at 2.450, 4 Al at 2.823, 1 Al at 2.837, 1 Al at 2.844", "bader_charge_e": 2.11}, {"element": "Co", "height_ang": -3.11, "neighbours_ang": "1 Al at 2.421, 1 Al at 2.426, 4 Al at 2.445, 1 Al at 2.449, 1 Al at 2.466, 1 Co at 2.806, 1 Co at 2.811, 2 Co at 2.823, 1 Co at 2.845, 1 Co at 2.854", "bader_charge_e": -2.16}, {"element": "Al", "height_ang": -3.06, "neighbours_ang": "1 Co at 2.430, 1 Co at 2.438, 3 Co at 2.445, 1 Co at 2.449, 1 Co at 2.465, 1 Co at 2.474, 1 Al at 2.787, 1 Al at 2.804, 2 Al at 2.823, 1 Al at 2.837, 1 Al at 2.844", "bader_charge_e": 2.1}, {"element": "Al", "height_ang": -1.1, "neighbours_ang": "1 Co at 2.434, 2 Co at 2.442, 2 Co at 2.445, 1 Co at 2.456, 1 Co at 2.466, 1 Al at 2.637, 1 Al at 2.787, 1 Al at 2.804, 2 Al at 2.823", "bader_charge_e": 1.95}, {"element": "Co", "height_ang": -1.08, "neighbours_ang": "2 Al at 2.432, 2 Al at 2.439, 2 Al at 2.445, 1 Al at 2.456, 1 Co at 2.582, 2 Co at 2.823, 1 Co at 2.845, 1 Co at 2.854", "bader_charge_e": -1.96}], "cell_ang": [[2.823, 0.0, 0.0], [0.0, 3.993, 0.0], [-0.816, 1.076, 22.164]], "atoms_ang": ["Co -0.015 2.007 0.888", "Al 1.397 4.003 0.889", "Co -0.015 4.003 2.881", "Al 1.397 2.007 2.888", "Co -0.014 2.006 4.877", "Al 1.399 4.002 4.882", "Co -0.009 3.999 6.852", "Al 1.406 2.001 6.903", "Co 0.001 1.996 8.886", "Al 1.422 3.986 8.860", "Co 1.976 3.095 11.063", "Al 0.555 1.105 11.089", "Co 1.986 1.091 13.096", "Al 0.572 3.090 13.046", "Co 1.991 3.084 15.072", "Al 0.578 1.088 15.067", "Co 1.992 1.087 17.068", "Al 0.580 3.084 17.061", "Co 1.992 3.083 19.061", "Al 0.580 1.087 19.060", "Co 1.992 1.087 21.056", "Al 0.581 3.083 21.056"]}}, "energy_at_the_straight_path's_end_mJ_per_m2": {"r2SCAN": 1470, "PBEsol": 1337, "RPBE": 1204, "LDA": 1417}, "perfect_crystal_r2SCAN": {"space_group": "Pm-3m (221)", "unstrained_cell_to_which_the_indices_refer": {"a_ang": 2.823, "b_ang": 2.823, "c_ang": 2.823, "alpha": 90.0, "beta": 90.0, "gamma": 90.0}, "bulk_modulus_at_fixed_shape_and_sites_GPa": 198, "atoms": [{"element": "Co", "neighbours_ang": "8 Al at 2.445, 6 Co at 2.823", "bader_charge_e": -2.12}, {"element": "Al", "neighbours_ang": "8 Co at 2.445, 6 Al at 2.823", "bader_charge_e": 2.11}]}, "run_times": ["r²SCAN relaxation of the perfect crystal, in the DFT code (2 atoms): 21 s on 8 vCPUs (AMD EPYC).", "a search of paths of slip on the learned potential PET-MAD (14 atoms): 19 s on 16 vCPUs (Intel Xeon).", "r²SCAN single points of the perfect crystal, in the DFT code (22 atoms): 60 s on 8 vCPUs (AMD EPYC).", "r²SCAN relaxations and single points along a slip, in the DFT code, 4 runs (22 atoms): 118 to 1,243 s each on 16 vCPUs (AMD EPYC).", "PBEsol search for the perfect crystal's volume, in the DFT code (2 atoms): 4 s on 8 vCPUs (AMD EPYC).", "PBEsol single points on r²SCAN's structures, in the DFT code (22 atoms): 35 s on 16 vCPUs (AMD EPYC).", "RPBE search for the perfect crystal's volume, in the DFT code (2 atoms): 7 s on 8 vCPUs (AMD EPYC).", "RPBE single points on r²SCAN's structures, in the DFT code (22 atoms): 37 s on 16 vCPUs (AMD EPYC).", "LDA search for the perfect crystal's volume, in the DFT code (2 atoms): 5 s on 8 vCPUs (AMD EPYC).", "LDA single points on r²SCAN's structures, in the DFT code (22 atoms): 40 s on 16 vCPUs (AMD EPYC)."]}